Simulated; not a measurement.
{"material": "Pnnm Bi₂O₂S(110) on I4/mmm Ba₂PbO₄(112)", "family": "junctions of semiconductors and insulators", "design": {"substrate": "Ba2PbO4", "film": "Bi2O2S", "fit": 1}, "method": "One abrupt interface between two stoichiometric slabs in vacuum, at 0 K, with the film strained to the substrate. Indices are on the axes of each space group's standard setting. Each crystal was relaxed beforehand in r²SCAN+rVV10 in VASP. The learned potential PET-MAD ranked its faces and endings, and with D3 chose the arrangement, and but for magnetic metals and some other magnets set the film's thinning and inner displacements and each slab's far face, which DFT holds as they are. r²SCAN+rVV10 in our DFT code (PAW, 480 eV, dipole correction) relaxed up to 6 Å on each side of the interface, and the same atoms of each slab alone, for up to three pairs of endings. The values are those of the pair with the highest work of separation less the cost of its two cuts, which is the potential's less what the bare slabs gain in DFT. Band edges are those of the unstrained bulk crystals in HSE06, plus any spin–orbit shift, lined up by the atoms' potentials in each slab's middle, and followed to the interface along any field there. The spin–orbit shifts of Ba₂PbO₄ and Bi₂O₂S are HSE06's own, on that build. They're how far the whole zone's edges move, against the mean potential, when the coupling is turned on.", "check_against_measurements": {"summary": "The valence offsets were compared with published measurements on 103 pairs, whatever face was measured, and the conduction offsets on 40, many of them derived from measured gaps. They were 0.91 and 0.93 eV off (root mean square). Half of the valence offsets were within 0.38 eV, but 19 missed by over 1 eV, and the worst by 3.9 eV. Sorted afterwards, those with a face that is said to be made neutral by a partly filled plane, or with a warning of a field, did no better than predicting no change, and those with a gap of over 6 eV were about 1.2 eV off. The work and the dipole are unchecked. About a fifth of the library was added after this comparison: most of its magnets, ordered alloys and semimetals, every crystal of over 24 atoms, and those with Pr, Nd or a noble gas.", "properties": {"valence offset": {"bar": "missed, with a mean error in a change of 0.92 eV, against a bar of 0.35 and 1.76 for predicting no change", "least_change_taken_as_resolved": "0.95 eV"}, "conduction offset": {"bar": "missed, with a mean error in a change of 0.70 eV, against a bar of 0.35 and 1.42 for predicting no change", "least_change_taken_as_resolved": "0.95 eV"}}}, "known_limit": "Our DFT code often warns that a k-mesh, which is shifted off Γ, lacks the crystal's symmetry. For 107 bulk crystals with that warning, the HSE06 gaps were within 0.1 eV of VASP's. Its effect on the slabs is untested.", "warnings": ["Nothing tests how far the two crystals would react in time, or whether this interface could be grown. Other faces, endings or oxygen contents can give very different values."], "caution": "Some of these results are doubtful; see the notes after them.", "substrate": {"formula": "Ba2PbO4", "space_group": "I4/mmm", "lattice_lengths_A": [4.31, 4.31, 13.245], "face": "(112)", "cells_in_the_ending": 1, "outer_planes_before_relaxing": "O, BaO at 0.5 Å, Pb at 1.4 Å, BaO at 2.2 Å (the cut goes through a plane of O₂, and leaves it partly filled, with O)", "on_the_relaxed_bare_face": "each element's outermost atom lies at a depth of 0.0 Å for O, 0.3 Å for Ba and 0.9 Å for Pb", "hse06_gap_eV": 2.42, "r2scan_rvv10_gap_without_spin_orbit_coupling_eV": 1.74, "spin_orbit_coupling_included": true, "bare_ionisation_energy_eV": 6.01, "bare_electron_affinity_eV": 3.59}, "film": {"formula": "Bi2O2S", "space_group": "Pnnm", "lattice_lengths_A": [3.871, 11.922, 3.836], "face": "(110)", "cells_in_the_ending": 1, "outer_planes_before_relaxing": "Bi, BiO at 0.5 Å, O at 0.9 Å, S₂ at 1.6 Å", "on_the_relaxed_bare_face": "each element's outermost atom lies at a depth of 0.0 Å for Bi, 0.1 Å for O and 1.2 Å for S", "note": "The lattice lengths are the unstrained crystal's, and the bare levels the strained film's.", "hse06_gap_eV": 1.23, "r2scan_rvv10_gap_without_spin_orbit_coupling_eV": 1.17, "spin_orbit_coupling_included": true, "bare_ionisation_energy_eV": 5.0, "bare_electron_affinity_eV": 3.78}, "fit": "2 cells of Bi₂O₂S(110) on 2 of Ba₂PbO₄(112), with [001] along [11-1], in 88.9 Å² and 218 atoms; the film is strained by −2.7% and −5.0% in the plane and +3.8% along its normal", "values": {"valence_offset_eV": 1.36, "conduction_offset_eV": 0.16, "work_of_separation_J_per_m2": 0.8, "shortest_distance_across_A": 2.3, "interface_dipole_eV": 0.35, "alignment": "staggered (type II), with the lower conduction edge in Ba₂PbO₄ and the higher valence edge in Bi₂O₂S"}, "standard_errors": {}, "definitions": {"valence_offset_eV": "The film's valence edge less the substrate's.", "conduction_offset_eV": "The film's conduction edge less the substrate's.", "work_of_separation_J_per_m2": "The energy to part the interface into two relaxed slabs, with the film still strained.", "shortest_distance_across_A": "The shortest distance between an atom of the substrate and one of the film.", "interface_dipole_eV": "How far joining raises the film's levels against the substrate's, from where a common vacuum level puts them."}, "search": ["the learned potential PET-MAD, with D3's dispersion, relaxed 32 placings, and has a work of separation of 0.90 J/m² for this one", "Ba₂PbO₄ ends, before relaxing and in one cell of its face, in O, BaO at 0.5 Å, Pb at 1.4 Å, BaO at 2.2 Å (the cut goes through a plane of O₂, and leaves it partly filled, with O)", "Bi₂O₂S ends, before relaxing and in one cell of its face, in Bi, BiO at 0.5 Å, O at 0.9 Å, S₂ at 1.6 Å"], "other_endings": [], "bonding": "shortest distance across 2.30 Å (Bi–O, the film's atom first); contacts within 1.17 times their covalent radii and 0.7 Å of both atoms' shortest: Bi–O 2.3 per nm² at 2.30–2.45 Å, O–Ba 3.4 per nm² at 2.53–3.18 Å, S–Ba 1.1 per nm² at 3.30 Å", "structure": {"cell_A": [[0.0, 7.29, 0.0], [-12.191, 0.0, 0.0], [0.0, 0.0, 56.0]], "symbols": "O O Ba Pb Ba O O O O Ba Pb Ba O O O O Ba Pb Ba O O O O Ba Pb Ba O O O O Ba Pb Ba O O O O Ba Pb Ba O O O O Ba Pb Ba O O O O Ba Pb Ba O O O O Ba Pb Ba O O O O Ba Pb Ba O O O O Ba Pb Ba O O O O Ba Pb Ba O O O O Ba Pb Ba O O O O Ba Pb Ba O O Bi O Bi O S S O Bi O Bi Bi O Bi O S S O Bi O Bi Bi O Bi O S S O Bi O Bi Bi O Bi O S S O Bi O Bi Bi O Bi O S S O Bi O Bi Bi O Bi O S S O Bi O Bi Bi O Bi O S S O Bi O Bi Bi O Bi O S S O Bi O Bi Bi O Bi O S S O Bi O Bi Bi O Bi O S S O Bi O Bi Bi O Bi O S S O Bi O Bi Bi O Bi O S S O Bi O Bi", "substrate_atoms": 98, "positions_from_the_learned_potential_A": [[-2.19, 0.86, 6.95], [-5.79, 6.03, 6.96], [-3.2, 5.89, 7.21], [-0.27, 0.52, 7.8], [-3.16, 2.06, 8.96], [-12.05, 2.34, 8.75], [-4.5, 7.07, 9.24], [-1.35, 6.99, 9.47], [-3.05, 4.48, 9.71], [-12.16, 4.71, 9.8], [-3.04, 6.4, 10.7], [-6.08, 0.81, 11.54], [-3.05, 1.07, 11.62], [-1.52, 5.73, 12.1], [-4.57, 5.73, 12.1], [-6.1, 3.13, 12.58], [-3.05, 3.36, 12.68], [-0.0, 5.1, 13.48], [-3.05, 6.84, 14.28], [-0.0, 7.06, 14.38], [-4.57, 4.46, 14.86], [-1.52, 4.46, 14.86], [-3.05, 1.86, 15.35], [-0.0, 2.08, 15.45], [-3.05, 3.82, 16.25], [-6.1, 5.56, 17.05], [-3.05, 5.79, 17.15], [-1.52, 3.19, 17.63], [-4.57, 3.19, 17.63], [-6.1, 0.59, 18.11], [-3.05, 0.81, 18.22], [-0.0, 2.55, 19.02], [-3.05, 4.29, 19.82], [-0.0, 4.51, 19.92], [-4.63, 1.94, 20.55], [-1.63, 1.95, 20.32], [-3.13, 6.59, 20.96], [-12.13, 6.84, 20.84], [-3.01, 1.28, 21.84], [-6.07, 3.03, 22.66], [-2.93, 3.19, 22.82], [-1.21, 0.64, 22.85], [-4.23, 0.58, 23.53], [-5.72, 5.32, 23.67], [-2.97, 5.56, 23.65], [-6.09, 7.21, 24.46], [-3.1, 1.83, 25.6], [-0.04, 2.02, 25.37], [-1.77, 6.76, 25.68], [-8.28, 0.86, 6.95], [-11.88, 6.03, 6.96], [-9.3, 5.89, 7.21], [-6.36, 0.52, 7.8], [-9.26, 2.06, 8.96], [-5.95, 2.34, 8.75], [-10.59, 7.07, 9.24], [-7.45, 6.99, 9.47], [-9.15, 4.48, 9.71], [-6.06, 4.71, 9.8], [-9.14, 6.4, 10.7], [-12.17, 0.81, 11.54], [-9.15, 1.07, 11.62], [-7.62, 5.73, 12.1], [-10.67, 5.73, 12.1], [-12.19, 3.13, 12.58], [-9.14, 3.36, 12.68], [-6.1, 5.1, 13.48], [-9.14, 6.84, 14.28], [-6.1, 7.06, 14.38], [-10.67, 4.46, 14.86], [-7.62, 4.46, 14.86], [-9.14, 1.86, 15.35], [-6.1, 2.08, 15.45], [-9.14, 3.82, 16.25], [-12.19, 5.56, 17.05], [-9.14, 5.79, 17.15], [-7.62, 3.19, 17.63], [-10.67, 3.19, 17.63], [-12.19, 0.59, 18.11], [-9.14, 0.81, 18.22], [-6.1, 2.55, 19.02], [-9.14, 4.29, 19.82], [-6.1, 4.51, 19.92], [-10.72, 1.95, 20.56], [-7.71, 1.91, 20.34], [-9.3, 6.58, 21.01], [-6.01, 6.83, 20.84], [-9.11, 1.28, 21.87], [-12.16, 3.09, 22.65], [-9.0, 3.2, 22.81], [-7.35, 0.5, 22.88], [-10.34, 0.66, 23.64], [-11.89, 5.43, 23.6], [-9.14, 5.57, 23.63], [-0.07, 0.03, 24.49], [-9.3, 1.71, 25.74], [-5.99, 1.91, 25.22], [-7.76, 6.72, 25.74], [-3.13, 5.14, 49.05], [-4.51, 6.96, 48.98], [-9.35, 6.96, 48.87], [-10.65, 5.13, 48.69], [-7.52, 5.13, 47.74], [-1.42, 6.95, 47.78], [-4.05, 5.13, 47.1], [-5.39, 6.96, 46.98], [-10.11, 6.96, 46.84], [-11.38, 5.13, 46.56], [-2.4, 5.14, 45.4], [-3.76, 6.96, 45.1], [-8.48, 6.95, 45.03], [-9.82, 5.13, 44.8], [-6.48, 5.13, 44.01], [-0.39, 6.95, 44.02], [-3.15, 5.13, 43.29], [-4.45, 6.96, 42.98], [-9.13, 6.95, 42.88], [-10.37, 5.13, 42.39], [-1.45, 5.13, 41.8], [-2.69, 6.96, 41.32], [-7.37, 6.95, 41.22], [-8.67, 5.13, 40.92], [-5.32, 5.13, 40.19], [-11.42, 6.95, 40.2], [-1.98, 5.13, 39.47], [-3.29, 6.96, 39.16], [-7.96, 6.95, 39.06], [-9.21, 5.13, 38.57], [-0.28, 5.13, 37.98], [-1.52, 6.96, 37.5], [-6.21, 6.95, 37.4], [-7.51, 5.13, 37.09], [-4.16, 5.13, 36.37], [-10.26, 6.95, 36.38], [-0.82, 5.13, 35.65], [-2.13, 6.96, 35.34], [-6.8, 6.95, 35.24], [-8.05, 5.13, 34.74], [-11.31, 5.13, 34.16], [-0.36, 6.96, 33.68], [-5.05, 6.95, 33.58], [-6.34, 5.13, 33.27], [-3.03, 5.14, 32.67], [-9.06, 6.95, 32.64], [-11.91, 5.12, 31.81], [-1.0, 6.93, 31.53], [-5.73, 6.94, 31.43], [-7.11, 5.14, 31.15], [-10.31, 5.09, 29.84], [-11.58, 6.96, 29.76], [-4.21, 6.94, 29.55], [-5.48, 5.13, 29.37], [-2.0, 5.11, 28.87], [-8.16, 6.95, 28.89], [-11.01, 5.03, 27.76], [-0.4, 6.79, 27.71], [-5.08, 7.1, 27.41], [-6.73, 5.45, 27.41], [-3.13, 1.49, 49.05], [-4.51, 3.31, 48.98], [-9.35, 3.31, 48.87], [-10.65, 1.49, 48.69], [-7.52, 1.49, 47.74], [-1.42, 3.31, 47.78], [-4.05, 1.49, 47.1], [-5.39, 3.31, 46.98], [-10.11, 3.31, 46.84], [-11.38, 1.49, 46.56], [-2.4, 1.49, 45.4], [-3.76, 3.31, 45.1], [-8.48, 3.31, 45.03], [-9.82, 1.49, 44.8], [-6.48, 1.49, 44.01], [-0.39, 3.31, 44.02], [-3.15, 1.49, 43.29], [-4.45, 3.31, 42.98], [-9.13, 3.31, 42.88], [-10.37, 1.49, 42.39], [-1.45, 1.49, 41.8], [-2.69, 3.31, 41.32], [-7.37, 3.31, 41.22], [-8.67, 1.48, 40.92], [-5.32, 1.49, 40.19], [-11.42, 3.31, 40.2], [-1.98, 1.49, 39.47], [-3.29, 3.31, 39.16], [-7.96, 3.31, 39.06], [-9.21, 1.49, 38.57], [-0.28, 1.49, 37.98], [-1.52, 3.31, 37.5], [-6.21, 3.31, 37.4], [-7.51, 1.48, 37.09], [-4.16, 1.49, 36.37], [-10.26, 3.31, 36.38], [-0.82, 1.49, 35.65], [-2.13, 3.31, 35.34], [-6.8, 3.31, 35.24], [-8.05, 1.49, 34.74], [-11.31, 1.49, 34.16], [-0.36, 3.31, 33.68], [-5.05, 3.31, 33.58], [-6.34, 1.48, 33.27], [-3.04, 1.48, 32.65], [-9.07, 3.3, 32.63], [-11.89, 1.49, 31.8], [-1.0, 3.32, 31.52], [-5.75, 3.33, 31.45], [-7.08, 1.51, 31.16], [-10.35, 1.49, 30.02], [-11.63, 3.26, 29.74], [-4.13, 3.35, 29.59], [-5.43, 1.53, 29.54], [-2.0, 1.47, 28.76], [-8.22, 3.39, 28.82], [-10.86, 1.57, 27.84], [-0.1, 3.15, 27.53], [-4.65, 3.1, 27.49], [-6.28, 1.72, 27.44]], "relaxed_positions_A": [[-2.19, 0.86, 6.95], [-5.79, 6.03, 6.96], [-3.2, 5.89, 7.21], [-0.27, 0.52, 7.8], [-3.16, 2.06, 8.96], [-12.05, 2.34, 8.75], [-4.5, 7.07, 9.24], [-1.35, 6.99, 9.47], [-3.05, 4.48, 9.71], [-12.16, 4.71, 9.8], [-3.04, 6.4, 10.7], [-6.08, 0.81, 11.54], [-3.05, 1.07, 11.62], [-1.52, 5.73, 12.1], [-4.57, 5.73, 12.1], [-6.1, 3.13, 12.58], [-3.05, 3.36, 12.68], [0.0, 5.1, 13.48], [-3.05, 6.84, 14.28], [0.0, 7.06, 14.38], [-4.57, 4.46, 14.86], [-1.52, 4.46, 14.86], [-3.05, 1.86, 15.35], [0.0, 2.08, 15.45], [-3.05, 3.82, 16.25], [-6.1, 5.56, 17.05], [-3.05, 5.79, 17.15], [-1.52, 3.19, 17.63], [-4.57, 3.19, 17.63], [-6.1, 0.59, 18.11], [-3.05, 0.81, 18.22], [0.0, 2.55, 19.02], [-3.05, 4.29, 19.82], [0.0, 4.51, 19.92], [-4.61, 1.94, 20.48], [-1.61, 1.93, 20.28], [-3.13, 6.62, 20.9], [-12.11, 6.84, 20.86], [-3.0, 1.3, 21.81], [-6.05, 3.04, 22.65], [-2.93, 3.24, 22.69], [-1.25, 0.65, 22.83], [-4.28, 0.62, 23.43], [-5.76, 5.39, 23.56], [-3.0, 5.59, 23.6], [-6.13, 7.25, 24.44], [-3.13, 1.78, 25.65], [-0.07, 2.0, 25.34], [-1.8, 6.75, 25.6], [-8.28, 0.86, 6.95], [-11.88, 6.03, 6.96], [-9.3, 5.89, 7.21], [-6.36, 0.52, 7.8], [-9.26, 2.06, 8.96], [-5.95, 2.34, 8.75], [-10.59, 7.07, 9.24], [-7.45, 6.99, 9.47], [-9.15, 4.48, 9.71], [-6.06, 4.71, 9.8], [-9.14, 6.4, 10.7], [-12.17, 0.81, 11.54], [-9.15, 1.07, 11.62], [-7.62, 5.73, 12.1], [-10.67, 5.73, 12.1], [-12.19, 3.13, 12.58], [-9.14, 3.36, 12.68], [-6.1, 5.1, 13.48], [-9.14, 6.84, 14.28], [-6.1, 7.06, 14.38], [-10.67, 4.46, 14.86], [-7.62, 4.46, 14.86], [-9.14, 1.86, 15.35], [-6.1, 2.08, 15.45], [-9.14, 3.82, 16.25], [-12.19, 5.56, 17.05], [-9.14, 5.79, 17.15], [-7.62, 3.19, 17.63], [-10.67, 3.19, 17.63], [-12.19, 0.59, 18.11], [-9.14, 0.81, 18.22], [-6.1, 2.55, 19.02], [-9.14, 4.29, 19.82], [-6.1, 4.51, 19.92], [-10.71, 1.94, 20.5], [-7.7, 1.88, 20.3], [-9.29, 6.62, 20.96], [-6.0, 6.84, 20.86], [-9.11, 1.31, 21.84], [-12.14, 3.08, 22.68], [-9.0, 3.3, 22.61], [-7.37, 0.57, 22.86], [-10.37, 0.75, 23.56], [-11.87, 5.48, 23.53], [-9.13, 5.62, 23.58], [-0.1, 0.04, 24.47], [-9.34, 1.62, 25.88], [-5.95, 1.92, 25.18], [-7.79, 6.71, 25.65], [-3.16, 5.17, 49.06], [-4.54, 7.0, 49.0], [-9.39, 6.99, 48.88], [-10.69, 5.17, 48.7], [-7.56, 5.17, 47.75], [-1.45, 6.99, 47.79], [-4.08, 5.17, 47.11], [-5.42, 6.99, 46.99], [-10.15, 6.99, 46.85], [-11.41, 5.17, 46.57], [-2.43, 5.18, 45.41], [-3.8, 7.0, 45.11], [-8.51, 6.99, 45.04], [-9.86, 5.17, 44.81], [-6.52, 5.17, 44.02], [-0.43, 6.99, 44.03], [-3.18, 5.17, 43.3], [-4.49, 7.0, 42.99], [-9.16, 6.99, 42.89], [-10.41, 5.17, 42.4], [-1.48, 5.17, 41.81], [-2.72, 6.99, 41.33], [-7.41, 6.99, 41.23], [-8.7, 5.17, 40.93], [-5.36, 5.17, 40.2], [-11.45, 6.99, 40.21], [-2.02, 5.17, 39.48], [-3.33, 7.0, 39.17], [-8.0, 6.99, 39.07], [-9.25, 5.17, 38.58], [-0.32, 5.17, 37.99], [-1.56, 6.99, 37.51], [-6.24, 6.99, 37.41], [-7.54, 5.17, 37.1], [-4.19, 5.17, 36.38], [-10.29, 6.99, 36.39], [-0.86, 5.17, 35.66], [-2.16, 7.0, 35.35], [-6.84, 6.99, 35.25], [-8.08, 5.17, 34.76], [-11.35, 5.17, 34.17], [-0.4, 6.99, 33.69], [-5.08, 6.99, 33.59], [-6.38, 5.17, 33.28], [-3.07, 5.18, 32.61], [-9.05, 6.99, 32.56], [-11.93, 5.16, 31.79], [-1.04, 6.96, 31.55], [-5.77, 6.98, 31.44], [-7.15, 5.18, 31.19], [-10.34, 5.14, 29.87], [-11.59, 7.0, 29.74], [-4.21, 6.98, 29.53], [-5.49, 5.18, 29.34], [-1.99, 5.17, 28.84], [-8.16, 7.01, 28.82], [-11.04, 5.1, 27.78], [-0.38, 6.86, 27.71], [-4.99, 7.16, 27.39], [-6.71, 5.41, 27.43], [-3.16, 1.53, 49.06], [-4.54, 3.35, 49.0], [-9.39, 3.35, 48.88], [-10.69, 1.53, 48.7], [-7.56, 1.52, 47.75], [-1.45, 3.35, 47.79], [-4.08, 1.53, 47.11], [-5.42, 3.35, 46.99], [-10.15, 3.35, 46.85], [-11.41, 1.53, 46.57], [-2.43, 1.53, 45.41], [-3.8, 3.35, 45.11], [-8.51, 3.35, 45.04], [-9.86, 1.52, 44.81], [-6.52, 1.52, 44.02], [-0.43, 3.34, 44.03], [-3.18, 1.53, 43.3], [-4.49, 3.35, 42.99], [-9.16, 3.35, 42.89], [-10.41, 1.53, 42.4], [-1.48, 1.53, 41.81], [-2.72, 3.35, 41.33], [-7.41, 3.34, 41.23], [-8.7, 1.52, 40.93], [-5.36, 1.52, 40.2], [-11.45, 3.34, 40.21], [-2.02, 1.53, 39.48], [-3.33, 3.35, 39.17], [-8.0, 3.35, 39.07], [-9.25, 1.53, 38.58], [-0.32, 1.53, 37.99], [-1.56, 3.35, 37.51], [-6.24, 3.34, 37.41], [-7.54, 1.52, 37.1], [-4.19, 1.52, 36.38], [-10.29, 3.34, 36.39], [-0.86, 1.53, 35.66], [-2.16, 3.35, 35.35], [-6.84, 3.35, 35.25], [-8.08, 1.53, 34.76], [-11.35, 1.53, 34.17], [-0.4, 3.35, 33.69], [-5.08, 3.34, 33.59], [-6.38, 1.52, 33.28], [-3.09, 1.52, 32.58], [-9.08, 3.35, 32.57], [-11.91, 1.53, 31.78], [-1.05, 3.37, 31.55], [-5.77, 3.38, 31.45], [-7.11, 1.53, 31.18], [-10.4, 1.53, 30.06], [-11.64, 3.32, 29.72], [-4.17, 3.39, 29.61], [-5.43, 1.57, 29.54], [-2.0, 1.52, 28.74], [-8.26, 3.46, 28.62], [-10.92, 1.59, 27.86], [-0.11, 3.23, 27.57], [-4.68, 3.14, 27.49], [-6.27, 1.71, 27.45]], "largest_force_eV_per_A": 0.026}, "notes_on_the_results": {"warnings": ["Ba₂PbO₄'s bare levels, and so the dipole, are those of its partly filled plane, and may be far from a real surface's. So may the line-up, where the crystals hardly bond.", "The slab of Bi₂O₂S carries a field, by which its levels are put 0.19 eV lower at the interface than in its middle. The values are less sure for that.", "The comparison with measurements had no search of the whole zone, and took every spin–orbit shift from r²SCAN, so it doesn't test how the edges of Ba₂PbO₄ and Bi₂O₂S are found here."]}, "run_times": ["structure search with the learned potential PET-MAD and D3 (218 atoms): 659 s on 16 vCPUs (AMD EPYC).", "r²SCAN+rVV10 potentials and edges of a bulk crystal in our DFT code, 2 runs (7 to 10 atoms): 5 to 9 s each on 16 vCPUs (AMD EPYC, Intel Xeon).", "HSE06 band edges of a bulk crystal in our DFT code, 2 runs (7 to 10 atoms): 12 s each on 16 vCPUs (AMD EPYC, Intel Xeon).", "r²SCAN+rVV10 relaxation of a slab in our DFT code, 3 runs (98 to 218 atoms): 118 to 1,151 s each on 16 vCPUs (Intel Xeon).", "r²SCAN+rVV10 single point of a slab in our DFT code, 3 runs (98 to 218 atoms): 72 to 474 s each on 16 vCPUs (Intel Xeon).", "HSE06 band edges of Ba₂PbO₄, at listed points and over the zone, in our DFT code (7 atoms): 11 s on 16 vCPUs (Intel Xeon).", "HSE06 band edges of Ba₂PbO₄ over the zone, without and with spin–orbit coupling, each started from r²SCAN, in our DFT code (7 atoms): 84 s on 16 vCPUs (Intel Xeon).", "HSE06 band edges of Bi₂O₂S, at listed points and over the zone, in our DFT code (10 atoms): 16 s on 16 vCPUs (AMD EPYC).", "HSE06 band edges of Bi₂O₂S over the zone, without and with spin–orbit coupling, each started from r²SCAN, in our DFT code (10 atoms): 203 s on 16 vCPUs (Intel Xeon)."]}